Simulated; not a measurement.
{"film": "amorphous Ga₂O₃", "defect": "one added O", "series": "Added O atoms in amorphous Ga₂O₃, from site to site", "method": "Plane-wave PAW DFT in our DFT code, at the one k-point (¼, ¼, ¼) and at the film's own fixed lattice. r²SCAN found the structures, with the middle of a smooth cutoff at 330 eV in the searches and then at 540 eV. HSE06, DD-PBE0 and HISS are single points at those structures, at 510 eV. DD-PBE0 has 1/ε∞ = 0.307 of exact exchange, by the film's calculated ε∞, and HISS is a double range-separated hybrid. An even number of electrons was relaxed without spin, and then tested for a lower magnetic state in r²SCAN, but in the hybrids only at a peroxide's saddles with a narrow gap. \"HSE06, relaxed\" is no single point, but has each structure converged again in HSE06. At each charge DFT relaxed starting structures about the site. Where a first round of those gave a form of the wanted sort, with an even number of electrons, a learned potential proposed more. The lowest form of that sort was taken, which needn't be the lowest in the cell. Where hops were searched, it then settled, step by step, into any lower minimum that it reaches with its charge kept, either over less than 0.2 eV or, if that minimum is no hop away, by a way no higher than its lowest hop. The film wasn't annealed about it. At −2 the added O is an oxide ion like the rest, and is taken to be the one that is left over when all O are matched to the perfect film's sites by the least movement. At 0 two O are bonded, as a peroxide. The first starts lay within about 3.5 Å of the chosen O, and were followed wherever they relaxed to. The charge −1, which has one hole within 4.2 Å of the added O, was searched from their forms. A single hole counts as trapped if two atoms have at least 0.45 of its spin in r²SCAN, by Hirshfeld's moments. r²SCAN tends to spread a hole, and to distort the film too little about it. It may find none where a hybrid would, and the hybrids' single points may bind one too weakly. That, or a missed form, would make the correlation energy U too low. So a hole was also relaxed in HSE06 directly, with the metals pushed back from one O near the defect, and the spin set there. It began from r²SCAN's lowest minimum, or from the form with no hole, and r²SCAN's starts may include its result. In \"HSE06, relaxed\", levels and comparisons between sites take the lower of the two forms, unless that hole went over 4.2 Å away. Where it's over 0.1 eV the lower, those comparisons leave out the other methods' values that involve this charge, as a film's means always do. They leave out those values in every method where HSE06's hole didn't stay at the defect, and r²SCAN's lies over 0.2 eV above one that spread or went elsewhere. A hop moves the defect by over 1.5 Å, or changes which anions are bonded to each other. It keeps its charge all the way, and in r²SCAN has a barrier back of at least 0.15 eV. Ways on which the charge leaves for a band weren't aimed at, and don't count. An oxide ion often moves by pushing on the next, so any O within 3 Å of it may make that move. But where the spare's own place moves no more than 1.5 Å, it's called a rearrangement, and isn't ranked among the ion's hops. A peroxide's paths were searched without spin, so a lower one on which its two holes part would be missed. A hop's barrier is r²SCAN's highest saddle over the start, with no zero-point energy or correction for images. Where it has several, those within 0.1 eV of that one were tested too, and some lower ones, as where its prefactor is large. So was every saddle at which a peroxide's bond is over 1.6 Å long, or shared with a third O, as the hybrids raise those. Its rate adds the waiting time over any of them that lengthens the wait by a quarter or more in some method. An untested one may still be the slowest. A rate is along that one way, and counts no time in any minimum but the start. A hop's end may fall further. A single hop may be undone, so these aren't the activation energies of diffusion. Climbing-image nudged elastic bands (NEBs) ran towards the likeliest neighbouring minima. A saddle was sought at each hump, and any that converged was relaxed down both sides, until saddles, or NEBs with no hump, joined the two ends, or a few rounds had run. The lowest hops found are given, with each sort of end in turn. Rates are from harmonic transition-state theory with quantum modes and no thermal expansion, times Skodje and Truhlar's tunnelling factor for a parabolic barrier. A prefactor is one saddle's rate divided by exp(−barrier/kT), so it includes the zero-point energy, which the barrier leaves out. Every method's rate has r²SCAN's prefactor, in which any other mode within 15 cm⁻¹ of zero counts as 15. The modes are the whole cell's, at the lower cutoff. Structures and charges are r²SCAN's. A way that was still unjoined after a few rounds of NEBs was dropped, unless those put it under every joined hop, in which case more were run. In, Ga and Zn count as bonded to O, F or N within 2.65, 2.35 and 2.5 Å, and to Cl within 0.35 more. Two anions are bonded within 2.1 Å, or 2.3 with Cl. A metal's count of O leaves out an added O₂. Its bond to O is broken or made if it passes that length by 0.15 Å on both sides.", "film's_making": "The film is modelled by 8 cubic, periodic and stoichiometric cells of 180 atoms, with no surface and no hydrogen of their own. A learned potential cooled each from a melt, at 10 K/ps from 1,900 to 700 K, at no pressure. r²SCAN relaxed the cells to zero pressure, though a cube keeps a shear stress of about 1 GPa, and aged them: it put a vacancy (neutral, and +2) or a proton at each O, or a hydride beside each metal atom, relaxed, undid that and relaxed again, and kept any form that was over 0.04 eV lower with no O–O or metal–metal bond. A wider search can still find lower ones. A sputtered or ALD film isn't made so, and its structure may differ.", "known_errors": "At 14 sites of seven such defects in two compositions, r²SCAN's search was repeated with about twice the starts and paths. Two, of F and Cl in an O's place, found lower starts and hadn't ended. Of the others' 14 lowest barriers, eight stayed within 0.05 eV, and six fell, by 3 to 23%, so a lower hop is often missed. Converged again in cells four times as large, in r²SCAN at the lower cutoff, 13 barriers moved by 0.06 eV (root mean square; 4% of their mean), and one of them by about 20%. Another, which moves 26 atoms, didn't converge there. At the same structures, 94 r²SCAN barriers, none of them O₂'s, differed in VASP by 0.05 eV (root mean square; 4% of their mean), and the oxide ion's by 9%. Against the RPA at the same structures, 131 barriers of F, Cl, N₂ and the oxide ion differed by 8% in r²SCAN, 4% in HSE06, 5% in DD-PBE0 and 14% in HISS (root mean squares, over their mean of 1.3 eV). But 31 of a peroxide were on average 5% under the RPA's in r²SCAN, and 28% over it in HSE06, 33% in DD-PBE0 and 55% in HISS. These defects' prefactors weren't tested, and nor was the harmonic approximation.", "lab_check": "We know of no measured barrier or rate that is surely this defect's, so these values are unchecked.", "cell": {"atoms": "Ga72 O108", "side_Å": 12.88, "film's_density_g/cm³": 5.26}, "site": "cell 2, site 148, an O that was chosen at random, apart from its cell's others", "charges": [{"charge": "−2", "start": {"it_is": "an oxide ion", "its_anions": [{"atom": "O", "its_metals_(and_how_many_O_each_has)": "Ga at 1.91 Å (5 O), Ga at 1.93 Å (5 O), Ga at 1.96 Å (5 O)", "Bader_charge_e": -1.31}]}, "other_charges'_lowest_forms,_with_electrons_at_the_conduction_edge": {"0": {"away_Å": 2.1, "over_this_start,_with_that_move_but_no_barrier_eV": {"r²SCAN": 2.93, "HSE06": 3.34, "DD-PBE0": 4.42, "HISS": 4.19, "HSE06, relaxed": 3.38}}, "−1": {"away_Å": 0.3, "over_this_start,_with_that_move_but_no_barrier_eV": {"r²SCAN": 1.55, "HSE06": 1.93, "DD-PBE0": 2.47, "HISS": 2.38, "HSE06, relaxed": 1.96}}}, "search": "22 relaxations at neighbouring places, 18 NEBs and 16 saddles, some of which may be the same", "hops": [{"hop": "the spare oxide ion moves on", "the_spare's_place_moves,_whichever_O_takes_it,_by_Å": 2.32, "saddles_on_the_way": 2, "film's_change": {"furthest_move": "O by 2.32 Å", "move_over_0.5_Å": "3 O and 1 Ga", "bonds_broken": "4 Ga–O", "bonds_made": "4 Ga–O"}, "saddle": {"its_unstable_mode_moves_most": "O", "moving_O's_metals": "Ga at 1.85 Å (5 O), Ga at 1.85 Å (5 O)", "atoms_within_3.5_Å_of_the_moving_O_xyz": "O 0.00 0.00 0.00; Ga 1.32 -1.22 -0.40; Ga -0.82 1.53 0.64; O -0.05 -2.54 -0.45; O 0.91 2.55 0.33; O 2.59 0.43 -0.85; O -2.57 0.96 0.55; O 1.88 0.27 2.22; O -1.65 1.31 -2.16; Ga 1.70 2.08 -1.41; O -0.44 1.85 2.43; Ga -0.84 -2.85 1.15; Ga -3.00 0.33 -1.12; Ga 1.48 2.06 2.14; O 2.88 -1.66 0.71; Ga 3.30 0.29 0.93; O -2.44 -1.13 -2.16", "imaginary_wavenumber_cm⁻¹": 65}, "end": {"it_is": "an oxide ion", "its_anions": [{"atom": "O", "its_metals_(and_how_many_O_each_has)": "Ga at 1.94 Å (5 O), Ga at 1.98 Å (5 O), Ga at 1.99 Å (6 O)", "Bader_charge_e": -1.3}]}, "end_over_the_start_eV": {"r²SCAN": 0.22, "HSE06": 0.26, "DD-PBE0": 0.27, "HISS": 0.3, "HSE06, relaxed": 0.26}, "barrier's_range_across_methods": {"eV": 0.16, "percent_of_their_mean": 23}, "zero-point_change_eV": -0.05, "other_saddles_that_slow_it": [{"over_r²SCAN's_highest_eV": {"r²SCAN": -0.06, "HSE06": -0.03, "DD-PBE0": 0.0, "HISS": 0.09}, "imaginary_wavenumber_cm⁻¹": 135, "zero-point_change_eV": -0.08, "prefactor_THz": {"100 °C": 130.0, "250 °C": 92.0, "400 °C": 80.0}}], "rates": {"100 °C": {"prefactor_THz": 19.0, "log10_of_the_rate_per_second": {"r²SCAN": 4.8, "HSE06": 3.7, "DD-PBE0": 3.2, "HISS": 2.1, "HSE06, relaxed": 3.7}, "range_in_decades": 2.7}, "250 °C": {"prefactor_THz": 15.0, "log10_of_the_rate_per_second": {"r²SCAN": 7.1, "HSE06": 6.3, "DD-PBE0": 6.0, "HISS": 5.2, "HSE06, relaxed": 6.3}, "range_in_decades": 1.9}, "400 °C": {"prefactor_THz": 13.0, "log10_of_the_rate_per_second": {"r²SCAN": 8.4, "HSE06": 7.8, "DD-PBE0": 7.5, "HISS": 7.0, "HSE06, relaxed": 7.8}, "range_in_decades": 1.5}}, "notes": ["Its rates count the other saddle given too, while the barrier and the prefactor beside them are those of r²SCAN's highest alone. A height over it is from single points at both saddles, as the search left them, with spin tested only at a narrow gap. Relaxed HSE06 takes HSE06's."]}], "barriers_of_the_other_hops_that_were_found,_in_r²SCAN_at_the_lower_cutoff_eV": [1.08, 1.29, 1.34, 1.59]}, {"charge": "0", "start": {"it_is": "a peroxide ion", "bonds": ["O–O at 1.447 Å"], "its_anions": [{"atom": "O", "its_metals_(and_how_many_O_each_has)": "Ga at 1.92 Å (5 O), Ga at 2.08 Å (5 O)"}, {"atom": "O", "its_metals_(and_how_many_O_each_has)": "Ga at 1.89 Å (4 O), Ga at 2.10 Å (5 O)", "Bader_charge_e": -0.69}]}, "other_charges'_lowest_forms,_with_electrons_at_the_conduction_edge": {"−1": {"away_Å": 2.3, "over_this_start,_with_that_move_but_no_barrier_eV": {"r²SCAN": -1.38, "HSE06": -1.41, "DD-PBE0": -1.95, "HISS": -1.82, "HSE06, relaxed": -1.42}}, "−2": {"away_Å": 2.1, "over_this_start,_with_that_move_but_no_barrier_eV": {"r²SCAN": -2.93, "HSE06": -3.34, "DD-PBE0": -4.42, "HISS": -4.19, "HSE06, relaxed": -3.38}}}, "search": "36 relaxations at neighbouring places, 20 NEBs and 22 saddles, some of which may be the same", "hops": [{"hop": "the O–O bond passes to another pair of O", "saddles_on_the_way": 2, "film's_change": {"furthest_move": "O by 2.35 Å", "move_over_0.5_Å": "2 O and 1 Ga", "bonds_broken": "3 Ga–O", "bonds_made": "4 Ga–O"}, "saddle": {"its_unstable_mode_moves_most": "O", "bonds": ["O–O at 1.864 Å", "O–O at 1.829 Å"], "its_anions": [{"atom": "O", "its_metals_(and_how_many_O_each_has)": "Ga at 1.94 Å (5 O), Ga at 1.97 Å (5 O), Ga at 1.98 Å (4 O)", "Bader_charge_e": -1.1}, {"atom": "O", "its_metals_(and_how_many_O_each_has)": "Ga at 1.86 Å (4 O), Ga at 2.07 Å (5 O), Ga at 2.11 Å (5 O)", "Bader_charge_e": -1.04}, {"atom": "O", "its_metals_(and_how_many_O_each_has)": "Ga at 1.91 Å (5 O)", "Bader_charge_e": -0.64}], "moving_O's_metals": "Ga at 1.91 Å (5 O)", "imaginary_wavenumber_cm⁻¹": 277}, "end": {"it_is": "a peroxide ion", "bonds": ["O–O at 1.442 Å"], "its_anions": [{"atom": "O", "its_metals_(and_how_many_O_each_has)": "Ga at 1.93 Å (5 O), Ga at 1.97 Å (5 O)", "Bader_charge_e": -0.69}, {"atom": "O", "its_metals_(and_how_many_O_each_has)": "Ga at 1.94 Å (5 O), Ga at 1.98 Å (5 O)", "Bader_charge_e": -0.73}]}, "end_over_the_start_eV": {"r²SCAN": -0.54, "HSE06": -0.58, "DD-PBE0": -0.61, "HISS": -0.67, "HSE06, relaxed": -0.58}, "barrier's_range_across_methods": {"eV": 0.61, "percent_of_their_mean": 45}, "zero-point_change_eV": -0.03, "rates": {"100 °C": {"prefactor_THz": 4.0, "log10_of_the_rate_per_second": {"r²SCAN": -1.3, "HSE06": -5.6, "DD-PBE0": -7.1, "HISS": -9.6, "HSE06, relaxed": -5.7}, "range_in_decades": 8.3}, "250 °C": {"prefactor_THz": 3.3, "log10_of_the_rate_per_second": {"r²SCAN": 2.6, "HSE06": -0.5, "DD-PBE0": -1.5, "HISS": -3.3, "HSE06, relaxed": -0.6}, "range_in_decades": 5.9}, "400 °C": {"prefactor_THz": 3.0, "log10_of_the_rate_per_second": {"r²SCAN": 4.8, "HSE06": 2.4, "DD-PBE0": 1.6, "HISS": 0.2, "HSE06, relaxed": 2.3}, "range_in_decades": 4.6}}}], "barriers_of_the_other_hops_that_were_found,_in_r²SCAN_at_the_lower_cutoff_eV": [1.32, 1.33, 1.61, 1.88, 2.16, 2.65], "notes": ["r²SCAN's search also met a minimum 0.55 eV under the start, with the defect 2.8 Å away and 4 of the atoms moved by over 0.5 Å.", "In r²SCAN, HSE06, DD-PBE0, HISS and relaxed HSE06, another charge's lowest form lies under the top of every hop that was found, so it may sooner change its charge in a film that has free electrons. Doing so in place may take more."]}], "note_on_the_runs": "A run of rough relaxations has up to four, with the time of all and the steps of the longest.", "run_times": ["rough r²SCAN relaxations of a search, in our DFT code, 15 runs (181 atoms): 381 to 2,313 s each on 4 vCPUs (AMD EPYC, Intel Xeon).", "rough r²SCAN bands, with their saddles and descents, in our DFT code, 38 runs (181 atoms): 254 to 5,075 s each on 4 vCPUs (AMD EPYC, Intel Xeon).", "r²SCAN relaxation and single point, in our DFT code, 3 runs (181 atoms): 240 to 397 s each on 8 vCPUs (Intel Xeon).", "single points in HSE06, DD-PBE0, HISS, with the search for lower states, in our DFT code, 5 runs (181 atoms): 40 to 71 s each on one H100.", "HSE06 relaxation and single point, in our DFT code, 3 runs (181 atoms): 20 to 22 s each on one H100.", "the whole cell's rough r²SCAN force constants, by finite differences, in our DFT code, 6 runs (181 atoms): 176 to 201 s each on one H100.", "r²SCAN saddle search and single point, in our DFT code, 2 runs (181 atoms): 370 to 486 s each on 8 vCPUs (Intel Xeon).", "HSE06 saddle search and single point, in our DFT code, 2 runs (181 atoms): 25 to 28 s each on one H100.", "single points in r²SCAN, HSE06, DD-PBE0, HISS, with the search for lower states, in our DFT code, 2 runs (181 atoms): 36 to 42 s each on one H100."]}